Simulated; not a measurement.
{"formula": "Sr2WN3", "space_group": "P-1", "property": "orbital make-up of the electronic states", "method": {"name": "r²SCAN, with Löwdin's projections of the states", "program": "our DFT code", "known_error": "In our tests on 61 crystals, our DFT code and VASP agreed within 0.05 eV on a centre and 1 point on a share nine times in ten, but another choice of orbitals often changes a share by 10 to 60% of itself, and typically moves a centre by 0.1 eV, or by 0.3 for an early metal's d and 0.7 for a metal's p."}, "notes": ["Our DFT code projects the states on free atoms' orbitals, made orthogonal by Löwdin's method, and our own script averages over energy, so counts and shares are approximate.", "A shell's centre is the mean energy of the middle 80% of its filled states, over all its element's atoms, and its marks are the means around their 10% and 90% points. Its count includes its share of the bonds, so a formally empty shell has one too.", "What a shell has below the lowest energy that is counted, as in the 2s bands of N, O and F, is left out, so its count can be short.", "Energies are from the valence-band top, and states are counted down to −12 eV. A shell may have gaps between its marks, so its centre is a mean and needn't be a level. Weight in a distant band can pull a mark far out, and the centre too.", "The shares of the highest filled and the lowest empty state are means over any states that are degenerate with them. Those within 0.3 eV can differ, since a flatter band nearby can outweigh that state.", "The rest of the states lies in shells that aren't named, such as most elements' outer s, or in no orbital, as between the atoms. Most metals' empty p shells aren't projected on, so their neighbours' counts and shares take in part of that weight.", "The empty d shell of Sr is projected on for the shares, and not for the counts.", "The d shell of Sr is wide enough to take in part of the neighbours' states, so its weight in the filled states can be too high.", "These states are calculated without spin–orbit coupling, which would split W 5d.", "The remaining notes are on the crystal's structure and ground state.", "The gap in r²SCAN is typically 20 to 30% too narrow, by our tests."], "structure": {"cell": {"a": 5.939, "b": 6.154, "c": 6.884, "alpha": 72.69, "beta": 68.51, "gamma": 63.92}, "sites": [["Sr", "2i", 0.0822, 0.1923, 0.1815], ["Sr", "2i", 0.3457, 0.5648, 0.2892], ["W", "2i", 0.3482, 0.0629, 0.6935], ["N", "2i", 0.0988, 0.3662, 0.7548], ["N", "2i", 0.3129, 0.9036, 0.4917], ["N", "2i", 0.4106, 0.829, 0.9239]], "relaxed_in": "r²SCAN", "starting_structure": "a guess, made by putting other elements into another crystal's structure, and relaxing or resizing it with learned potentials"}, "values": {"filled_shells": {"W 5d": {"electrons_per_atom": 3.9, "centre_eV": -4.05, "lower_mark_eV": -5.4, "upper_mark_eV": -0.5}, "N 2p": {"electrons_per_atom": 4.3, "centre_eV": -3.39, "lower_mark_eV": -5.1, "upper_mark_eV": -2.0}}, "shares_within_0.3_eV_of_the_valence_band_top_percent": {"W 5d": 57, "N 2p": 16, "Sr 4d": 15, "the rest": 12}, "shares_within_0.3_eV_of_the_conduction_band_bottom_percent": {"Sr 4d": 56, "W 5d": 29, "N 2p": 11, "the rest": 5}, "shares_of_the_highest_filled_state_percent": {"W 5d": 61, "N 2p": 17, "Sr 4d": 12, "the rest": 11}, "shares_of_the_lowest_empty_state_percent": {"Sr 4d": 59, "W 5d": 28, "N 2p": 9, "the rest": 4}}, "ground_state": {"method": "r²SCAN", "program": "our DFT code", "energy_above_hull_meV_per_atom": 31, "magnetic_order": "none"}, "run_times": {"this_property": ["Our DFT code, r²SCAN single point with density of states, 2 runs (12 atoms, 100 k-points, 990-point k-mesh for the density of states): 37 to 42 s each on 16 vCPUs (AMD EPYC).", "Of these, the runs added for the analysis of the shells (methods run: r²SCAN) used 11 vCPU-minutes.", "Of these, the runs added for the analysis of the band edges (methods run: r²SCAN) used 9.9 vCPU-minutes.", "A calculation may also rest on runs that weren't added for it."]}}